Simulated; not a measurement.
{"material": "Fdd2 TiP₂S₆(100) on Pnma BeAl₂O₄(101)", "family": "junctions of semiconductors and insulators", "design": {"substrate": "BeAl2O4", "film": "TiP2S6", "fit": 1}, "method": "One abrupt interface between two stoichiometric slabs in vacuum, at 0 K, with the film strained to the substrate. Indices are on the axes of each space group's standard setting. Each crystal was relaxed beforehand in r²SCAN+rVV10 in VASP. The learned potential PET-MAD ranked its faces and endings, and with D3 chose the arrangement, and but for magnetic metals and some other magnets set the film's thinning and inner displacements and each slab's far face, which DFT holds as they are. r²SCAN+rVV10 in our DFT code (PAW, 480 eV, dipole correction) relaxed up to 6 Å on each side of the interface, and the same atoms of each slab alone, for up to three pairs of endings. The values are those of the pair with the highest work of separation less the cost of its two cuts, which is the potential's less what the bare slabs gain in DFT. Band edges are those of the unstrained bulk crystals in HSE06, plus any spin–orbit shift from r²SCAN in VASP, lined up by the atoms' potentials in each slab's middle, and followed to the interface along any field there.", "check_against_measurements": {"summary": "The valence offsets were compared with published measurements on 103 pairs, whatever face was measured, and the conduction offsets on 40, many of them derived from measured gaps. They were 0.91 and 0.93 eV off (root mean square). Half of the valence offsets were within 0.38 eV, but 19 missed by over 1 eV, and the worst by 3.9 eV. Sorted afterwards, those with a face that is said to be made neutral by a partly filled plane, or with a warning of a field, did no better than predicting no change, and those with a gap of over 6 eV were about 1.2 eV off. The work and the dipole are unchecked. About a fifth of the library was added after this comparison: most of its magnets, ordered alloys and semimetals, every crystal of over 24 atoms, and those with Pr, Nd or a noble gas.", "properties": {"valence offset": {"bar": "missed, with a mean error in a change of 0.92 eV, against a bar of 0.35 and 1.76 for predicting no change", "least_change_taken_as_resolved": "0.95 eV"}, "conduction offset": {"bar": "missed, with a mean error in a change of 0.70 eV, against a bar of 0.35 and 1.42 for predicting no change", "least_change_taken_as_resolved": "0.95 eV"}}}, "known_limit": "Our DFT code often warns that a k-mesh, which is shifted off Γ, lacks the crystal's symmetry. For 107 bulk crystals with that warning, the HSE06 gaps were within 0.1 eV of VASP's. Its effect on the slabs is untested.", "warnings": ["Only those faces of BeAl₂O₄ that have small cells were tried, so it may have one of lower energy.", "Nothing tests how far the two crystals would react in time, or whether this interface could be grown. Other faces, endings or oxygen contents can give very different values."], "caution": "Some of these results are doubtful; see the notes after them.", "substrate": {"formula": "BeAl2O4", "space_group": "Pnma", "lattice_lengths_A": [9.377, 5.46, 4.415], "face": "(101)", "cells_in_the_ending": 1, "outer_planes_before_relaxing": "Be, O₂ at 0.4 Å, BeAl₂O₂ at 0.9 Å, O₂ at 1.5 Å (the cut goes through a plane of Be₂O₂, and leaves it partly filled, with Be)", "on_the_relaxed_bare_face": "each element's outermost atom lies at a depth of 0.0 Å for Be, 0.3 Å for O and 1.1 Å for Al", "hse06_gap_eV": 8.41, "r2scan_rvv10_gap_without_spin_orbit_coupling_eV": 7.38, "spin_orbit_coupling_included": false, "bare_ionisation_energy_eV": 7.96, "bare_electron_affinity_eV": -0.44}, "film": {"formula": "TiP2S6", "space_group": "Fdd2", "lattice_lengths_A": [7.633, 11.07, 21.064], "face": "(100)", "cells_in_the_ending": 1, "outer_planes_before_relaxing": "S₂, P at 1.2 Å, TiS₄ at 2.0 Å, P₂ at 3.0 Å (the cut goes through a plane of TiS₆, and leaves it partly filled, with S₂)", "on_the_relaxed_bare_face": "each element's outermost atom lies at a depth of 0.0 Å for S, 1.1 Å for P and 2.1 Å for Ti", "note": "The lattice lengths are the unstrained crystal's, and the bare levels the strained film's.", "hse06_gap_eV": 2.33, "r2scan_rvv10_gap_without_spin_orbit_coupling_eV": 1.57, "spin_orbit_coupling_included": false, "bare_ionisation_energy_eV": 7.01, "bare_electron_affinity_eV": 4.68}, "fit": "1 cell of TiP₂S₆(100) on 2 of BeAl₂O₄(101), with [010] along [010], in 113.2 Å² and 370 atoms; the film is strained by −1.4% and −1.6% in the plane and +1.2% along its normal", "values": {"valence_offset_eV": 2.06, "conduction_offset_eV": -4.02, "work_of_separation_J_per_m2": 0.37, "shortest_distance_across_A": 1.87, "interface_dipole_eV": 1.11, "alignment": "straddling (type I), with the lower conduction edge in TiP₂S₆ and the higher valence edge in TiP₂S₆"}, "standard_errors": {}, "definitions": {"valence_offset_eV": "The film's valence edge less the substrate's.", "conduction_offset_eV": "The film's conduction edge less the substrate's.", "work_of_separation_J_per_m2": "The energy to part the interface into two relaxed slabs, with the film still strained.", "shortest_distance_across_A": "The shortest distance between an atom of the substrate and one of the film.", "interface_dipole_eV": "How far joining raises the film's levels against the substrate's, from where a common vacuum level puts them."}, "search": ["the learned potential PET-MAD, with D3's dispersion, relaxed 32 placings, and has a work of separation of 0.37 J/m² for this one", "BeAl₂O₄ ends, before relaxing and in one cell of its face, in Be, O₂ at 0.4 Å, BeAl₂O₂ at 0.9 Å, O₂ at 1.5 Å (the cut goes through a plane of Be₂O₂, and leaves it partly filled, with Be)", "TiP₂S₆ ends, before relaxing and in one cell of its face, in S₂, P at 1.2 Å, TiS₄ at 2.0 Å, P₂ at 3.0 Å (the cut goes through a plane of TiS₆, and leaves it partly filled, with S₂)"], "other_endings": [], "bonding": "shortest distance across 1.87 Å (Ti–O, the film's atom first); contacts within 1.17 times their covalent radii and 0.7 Å of both atoms' shortest: Ti–O 0.9 per nm² at 1.87 Å, S–Be 1.8 per nm² at 2.01–2.12 Å", "structure": {"cell_A": [[-10.921, 0.0, 0.0], [-5.46, -10.364, 0.0], [0.0, 0.0, 56.0]], "symbols": "Be O O Be O O Al Al O O O O Al Al Al Al O O O O Al Al O O Be O O Be Be O O Be O O Al Al O O O O Al Al Al Al O O O O Al Al O O Be O O Be Be O O Be O O Al Al O O O O Al Al Al Al O O O O Al Al O O Be O O Be Be O O Be O O Al Al O O O O Al Al Al Al O O O O Al Al O O Be O O Be Be O O Be O O Al Al O O O O Al Al Al Al O O O O Al Al O O Be O O Be Be O O Be O O Al Al O O O O Al Al Al Al O O O O Al Al O O Be O O Be Be O O Be O O Al Al O O O O Al Al Al Al O O O O Al Al O O Be O O Be Be O O Be O O Al Al O O O O Al Al Al Al O O O O Al Al O O Be O O Be Be O O Be O O Al Al O O O O Al Al Al Al O O O O Al Al O O Be O O Be Be O O Be O O Al Al O O O O Al Al Al Al O O O O Al Al O O Be O O Be S S P S S Ti S S P P S S S Ti S S S P P S S S Ti S S S P P S S S Ti S S S P P S S S Ti S S S P P S S S Ti S S S P P S S S Ti S S S P P S S S Ti S S S P P S S S Ti S S S P P S S Ti S S P S S", "substrate_atoms": 280, "positions_from_the_learned_potential_A": [[-6.83, -7.39, 7.05], [-5.61, -6.55, 7.38], [-8.04, -6.55, 7.38], [-9.56, -3.82, 7.79], [-9.56, -2.28, 7.74], [-6.83, -1.72, 7.8], [-6.83, -0.02, 8.33], [-6.83, -5.33, 8.13], [-6.83, -8.66, 8.05], [-9.56, -8.7, 8.59], [-10.89, -4.19, 8.56], [-8.22, -4.19, 8.56], [-10.85, -7.52, 8.97], [-10.93, -2.29, 8.94], [-8.19, -2.29, 8.94], [-8.26, -7.52, 8.97], [-5.53, -0.44, 9.52], [-8.12, -0.44, 9.51], [-6.83, -6.45, 9.6], [-9.56, -6.42, 9.82], [-9.56, -9.76, 10.13], [-9.56, -4.62, 10.21], [-9.56, -2.73, 10.23], [-6.83, -2.44, 10.32], [-6.83, -0.83, 10.51], [-10.85, -8.4, 10.73], [-8.27, -8.4, 10.73], [-6.83, -5.72, 10.97], [-9.56, -7.47, 11.14], [-5.56, -4.74, 11.36], [-8.1, -4.74, 11.36], [-9.56, -2.05, 11.67], [-9.56, -0.37, 11.75], [-6.83, -0.1, 11.86], [-6.83, -8.52, 11.93], [-6.83, -3.32, 11.97], [-6.83, -6.7, 12.29], [-9.56, -6.81, 12.56], [-10.84, -2.33, 12.68], [-8.27, -2.33, 12.68], [-10.92, -5.64, 13.05], [-10.92, -0.46, 13.05], [-8.19, -0.46, 13.05], [-8.19, -5.64, 13.05], [-5.54, -8.95, 13.42], [-8.11, -8.95, 13.42], [-6.83, -4.47, 13.54], [-9.56, -4.59, 13.81], [-9.56, -7.96, 14.12], [-9.56, -2.76, 14.16], [-9.56, -0.82, 14.26], [-6.83, -0.54, 14.35], [-6.83, -9.22, 14.41], [-10.84, -6.54, 14.73], [-8.27, -6.54, 14.73], [-6.83, -3.79, 14.94], [-9.56, -5.61, 15.15], [-5.54, -2.86, 15.37], [-8.11, -2.86, 15.37], [-9.56, -0.18, 15.68], [-9.56, -8.86, 15.74], [-6.83, -8.58, 15.83], [-6.83, -6.64, 15.94], [-6.83, -1.44, 15.98], [-6.83, -4.82, 16.28], [-9.56, -4.93, 16.55], [-10.84, -0.45, 16.67], [-8.27, -0.45, 16.67], [-10.92, -3.76, 17.04], [-10.92, -8.94, 17.04], [-8.19, -8.94, 17.04], [-8.19, -3.76, 17.04], [-5.54, -7.07, 17.42], [-8.11, -7.07, 17.42], [-6.83, -2.59, 17.53], [-9.56, -2.71, 17.81], [-9.56, -6.08, 18.11], [-9.56, -0.88, 18.15], [-9.56, -9.31, 18.26], [-6.83, -9.03, 18.34], [-6.83, -7.34, 18.41], [-10.84, -4.66, 18.72], [-8.27, -4.66, 18.72], [-6.83, -1.91, 18.93], [-9.56, -3.73, 19.15], [-5.54, -0.98, 19.36], [-8.11, -0.98, 19.36], [-9.56, -8.67, 19.68], [-9.56, -6.98, 19.74], [-6.83, -6.7, 19.83], [-6.83, -4.76, 19.93], [-6.83, -9.92, 19.97], [-6.83, -2.94, 20.27], [-9.56, -3.05, 20.55], [-10.84, -8.93, 20.67], [-8.27, -8.93, 20.67], [-10.92, -1.88, 21.04], [-10.92, -7.06, 21.04], [-8.19, -7.06, 21.04], [-8.19, -1.88, 21.04], [-5.54, -5.19, 21.41], [-8.11, -5.19, 21.41], [-6.83, -0.71, 21.53], [-9.56, -0.83, 21.8], [-9.56, -4.2, 22.12], [-9.56, -9.37, 22.16], [-9.55, -7.42, 22.23], [-6.82, -7.15, 22.34], [-6.82, -5.47, 22.42], [-10.83, -2.77, 22.73], [-8.3, -2.77, 22.74], [-6.82, -0.06, 22.96], [-9.58, -1.81, 23.13], [-5.53, -9.47, 23.35], [-8.11, -9.48, 23.36], [-9.55, -6.7, 23.58], [-9.54, -5.08, 23.76], [-6.81, -4.8, 23.85], [-6.83, -2.91, 23.88], [-6.83, -8.1, 23.96], [-6.83, -1.11, 24.27], [-9.61, -1.09, 24.55], [-10.84, -7.09, 24.57], [-8.26, -7.09, 24.59], [-5.53, -0.01, 25.13], [-10.9, -5.21, 25.12], [-8.18, -5.24, 25.15], [-8.12, -10.34, 25.11], [-5.47, -3.33, 25.53], [-8.12, -3.34, 25.51], [-6.81, -9.18, 25.52], [-9.55, -9.21, 26.05], [-9.5, -2.26, 25.98], [-9.57, -7.48, 25.79], [-9.54, -5.77, 26.27], [-6.81, -5.25, 26.34], [-6.8, -3.72, 26.31], [-10.78, -0.94, 26.99], [-8.35, -1.01, 26.66], [-4.09, -0.12, 27.04], [-12.29, -7.39, 7.05], [-11.07, -6.55, 7.38], [-13.5, -6.55, 7.38], [-4.1, -3.82, 7.79], [-4.1, -2.28, 7.74], [-1.37, -1.72, 7.8], [-1.36, -0.02, 8.33], [-12.29, -5.33, 8.13], [-12.29, -8.66, 8.05], [-15.02, -8.7, 8.59], [-5.43, -4.19, 8.56], [-2.76, -4.19, 8.56], [-5.39, -7.52, 8.97], [-5.47, -2.29, 8.94], [-2.72, -2.29, 8.94], [-13.72, -7.52, 8.97], [-10.99, -0.44, 9.52], [-2.66, -0.44, 9.51], [-12.29, -6.45, 9.6], [-4.09, -6.42, 9.82], [-15.02, -9.76, 10.13], [-4.1, -4.62, 10.21], [-4.1, -2.73, 10.23], [-1.37, -2.44, 10.32], [-1.37, -0.83, 10.51], [-5.39, -8.4, 10.73], [-13.73, -8.4, 10.73], [-12.29, -5.72, 10.97], [-4.1, -7.47, 11.14], [-11.02, -4.74, 11.36], [-2.64, -4.74, 11.36], [-4.1, -2.05, 11.67], [-4.1, -0.37, 11.75], [-1.37, -0.1, 11.86], [-12.29, -8.52, 11.93], [-12.29, -3.32, 11.97], [-12.29, -6.7, 12.29], [-4.1, -6.81, 12.56], [-5.38, -2.33, 12.68], [-2.81, -2.33, 12.68], [-5.46, -5.64, 13.05], [-5.46, -0.46, 13.05], [-2.73, -0.46, 13.05], [-13.65, -5.64, 13.05], [-11.0, -8.95, 13.42], [-13.57, -8.95, 13.42], [-12.29, -4.47, 13.54], [-4.1, -4.59, 13.81], [-15.02, -7.96, 14.12], [-4.1, -2.76, 14.16], [-4.1, -0.82, 14.26], [-1.37, -0.54, 14.35], [-12.29, -9.22, 14.41], [-5.38, -6.54, 14.73], [-13.73, -6.54, 14.73], [-12.29, -3.79, 14.94], [-4.1, -5.61, 15.15], [-11.0, -2.86, 15.37], [-2.65, -2.86, 15.37], [-4.1, -0.18, 15.68], [-15.02, -8.86, 15.74], [-12.29, -8.58, 15.83], [-12.29, -6.64, 15.94], [-1.37, -1.44, 15.98], [-12.29, -4.82, 16.28], [-4.1, -4.93, 16.55], [-5.38, -0.45, 16.67], [-2.81, -0.45, 16.67], [-5.46, -3.76, 17.04], [-5.46, -8.94, 17.04], [-13.65, -8.94, 17.04], [-2.73, -3.76, 17.04], [-11.0, -7.07, 17.42], [-13.57, -7.07, 17.42], [-12.29, -2.59, 17.53], [-4.1, -2.71, 17.81], [-4.1, -6.08, 18.11], [-4.1, -0.88, 18.15], [-15.02, -9.31, 18.26], [-12.29, -9.03, 18.34], [-12.29, -7.34, 18.41], [-5.38, -4.66, 18.72], [-2.81, -4.66, 18.72], [-1.37, -1.91, 18.93], [-4.1, -3.73, 19.15], [-11.0, -0.98, 19.36], [-2.65, -0.98, 19.36], [-15.02, -8.67, 19.68], [-4.1, -6.98, 19.74], [-12.29, -6.7, 19.83], [-12.29, -4.76, 19.93], [-12.29, -9.92, 19.97], [-12.29, -2.94, 20.27], [-4.1, -3.05, 20.55], [-5.38, -8.93, 20.67], [-13.73, -8.93, 20.67], [-5.46, -1.88, 21.04], [-5.46, -7.06, 21.04], [-13.65, -7.06, 21.04], [-2.73, -1.88, 21.04], [-11.0, -5.19, 21.41], [-13.57, -5.19, 21.41], [-1.37, -0.71, 21.53], [-4.1, -0.83, 21.8], [-4.09, -4.2, 22.12], [-15.01, -9.37, 22.14], [-4.1, -7.43, 22.23], [-12.29, -7.15, 22.33], [-12.28, -5.47, 22.41], [-5.36, -2.78, 22.73], [-2.82, -2.77, 22.72], [-1.36, -0.05, 22.95], [-4.09, -1.8, 23.12], [-11.0, -9.49, 23.36], [-13.59, -9.5, 23.36], [-4.09, -6.71, 23.58], [-4.09, -5.09, 23.75], [-12.26, -4.79, 23.82], [-12.31, -2.89, 23.9], [-12.28, -8.12, 23.96], [-1.34, -1.08, 24.3], [-4.09, -1.06, 24.5], [-5.38, -7.09, 24.59], [-13.72, -7.1, 24.57], [-5.5, -10.29, 25.08], [-5.43, -5.23, 25.15], [-13.64, -5.22, 25.1], [-8.13, -0.01, 25.11], [-10.93, -3.3, 25.53], [-2.68, -3.31, 25.4], [-12.29, -9.2, 25.51], [-15.03, -9.25, 26.02], [-4.07, -2.21, 25.95], [-4.07, -7.49, 25.79], [-4.07, -5.78, 26.27], [-12.28, -5.27, 26.26], [-12.29, -3.71, 26.34], [-5.28, -0.99, 26.71], [-2.85, -0.94, 26.71], [-9.4, -0.02, 27.22], [-9.23, -0.3, 48.95], [-4.48, -7.29, 48.76], [-14.69, -9.08, 47.89], [-12.39, -5.25, 47.48], [-13.03, -8.47, 46.86], [-3.43, -6.48, 46.88], [-7.11, -9.13, 46.96], [-2.01, -1.95, 47.14], [-5.24, -9.05, 46.19], [-2.32, -3.78, 46.39], [-4.93, -7.28, 45.21], [-4.36, -0.19, 45.38], [-4.21, -4.36, 45.99], [-1.92, -0.41, 45.22], [-10.23, -3.86, 44.98], [-10.44, -0.28, 44.99], [-9.93, -7.23, 45.09], [-12.17, -3.78, 44.44], [-9.47, -8.98, 44.18], [-1.91, -2.13, 43.48], [-7.7, -5.38, 43.39], [-7.61, -9.17, 43.4], [-10.12, -5.61, 43.29], [-12.69, -9.12, 43.13], [-12.57, -5.44, 43.36], [-7.58, -2.05, 43.14], [-10.82, -8.97, 42.42], [-8.09, -3.79, 42.21], [-10.31, -7.24, 41.5], [-9.83, -0.19, 41.46], [-9.96, -3.96, 41.48], [-7.4, -0.41, 41.35], [-4.86, -3.97, 41.23], [-4.98, -0.19, 41.24], [-4.51, -7.24, 41.2], [-6.73, -3.79, 40.48], [-14.92, -8.97, 40.29], [-7.23, -2.06, 39.56], [-13.18, -5.37, 39.53], [-13.05, -9.15, 39.54], [-4.68, -5.6, 39.42], [-7.22, -9.14, 39.29], [-7.1, -5.37, 39.3], [-2.11, -2.06, 39.27], [-5.36, -8.97, 38.56], [-2.63, -3.79, 38.35], [-4.85, -7.24, 37.63], [-4.37, -0.19, 37.6], [-4.5, -3.96, 37.61], [-1.94, -0.41, 37.48], [-10.32, -3.97, 37.37], [-10.44, -0.19, 37.38], [-9.97, -7.24, 37.34], [-12.19, -3.79, 36.62], [-9.46, -8.97, 36.42], [-1.77, -2.06, 35.7], [-7.72, -5.37, 35.67], [-7.59, -9.15, 35.67], [-10.14, -5.6, 35.56], [-12.68, -9.14, 35.43], [-12.56, -5.37, 35.44], [-7.57, -2.06, 35.41], [-10.82, -8.97, 34.69], [-8.07, -3.79, 34.46], [-10.32, -7.23, 33.77], [-9.86, -0.27, 33.4], [-9.94, -3.95, 33.75], [-7.4, -0.41, 33.6], [-4.87, -3.96, 33.59], [-4.98, -0.19, 33.51], [-4.68, -7.35, 33.28], [-6.68, -3.77, 32.72], [-14.9, -8.98, 32.34], [-7.14, -2.02, 31.82], [-13.02, -5.14, 32.34], [-12.92, -9.01, 31.93], [-4.42, -5.46, 31.76], [-6.63, -9.43, 29.68], [-6.86, -5.26, 31.39], [-1.52, -1.77, 31.25], [-4.75, -8.86, 30.18], [-2.08, -3.67, 30.95], [-4.28, -6.96, 29.72], [-3.98, -3.77, 30.16], [-11.26, -1.23, 28.8], [-9.87, -3.1, 29.35], [-14.5, -10.32, 29.28], [-11.56, -4.33, 29.34], [-1.8, -2.98, 28.15], [-11.36, -6.22, 29.19]], "relaxed_positions_A": [[-6.83, -7.39, 7.05], [-5.61, -6.55, 7.38], [-8.04, -6.55, 7.38], [-9.56, -3.82, 7.79], [-9.56, -2.28, 7.74], [-6.83, -1.72, 7.8], [-6.83, -0.02, 8.33], [-6.83, -5.33, 8.13], [-6.83, -8.66, 8.05], [-9.56, -8.7, 8.59], [-10.89, -4.19, 8.56], [-8.22, -4.19, 8.56], [-10.85, -7.52, 8.97], [-10.93, -2.29, 8.94], [-8.19, -2.29, 8.94], [-8.26, -7.52, 8.97], [-5.53, -0.44, 9.52], [-8.12, -0.44, 9.51], [-6.83, -6.45, 9.6], [-9.56, -6.42, 9.82], [-9.56, -9.76, 10.13], [-9.56, -4.62, 10.21], [-9.56, -2.73, 10.23], [-6.83, -2.44, 10.32], [-6.83, -0.83, 10.51], [-10.85, -8.4, 10.73], [-8.27, -8.4, 10.73], [-6.83, -5.72, 10.97], [-9.56, -7.47, 11.14], [-5.56, -4.74, 11.36], [-8.1, -4.74, 11.36], [-9.56, -2.05, 11.67], [-9.56, -0.37, 11.75], [-6.83, -0.1, 11.86], [-6.83, -8.52, 11.93], [-6.83, -3.32, 11.97], [-6.83, -6.7, 12.29], [-9.56, -6.81, 12.56], [-10.84, -2.33, 12.68], [-8.27, -2.33, 12.68], [-10.92, -5.64, 13.05], [-10.92, -0.46, 13.05], [-8.19, -0.46, 13.05], [-8.19, -5.64, 13.05], [-5.54, -8.95, 13.42], [-8.11, -8.95, 13.42], [-6.83, -4.47, 13.54], [-9.56, -4.59, 13.81], [-9.56, -7.96, 14.12], [-9.56, -2.76, 14.16], [-9.56, -0.82, 14.26], [-6.83, -0.54, 14.35], [-6.83, -9.22, 14.41], [-10.84, -6.54, 14.73], [-8.27, -6.54, 14.73], [-6.83, -3.79, 14.94], [-9.56, -5.61, 15.15], [-5.54, -2.86, 15.37], [-8.11, -2.86, 15.37], [-9.56, -0.18, 15.68], [-9.56, -8.86, 15.74], [-6.83, -8.58, 15.83], [-6.83, -6.64, 15.94], [-6.83, -1.44, 15.98], [-6.83, -4.82, 16.28], [-9.56, -4.93, 16.55], [-10.84, -0.45, 16.67], [-8.27, -0.45, 16.67], [-10.92, -3.76, 17.04], [-10.92, -8.94, 17.04], [-8.19, -8.94, 17.04], [-8.19, -3.76, 17.04], [-5.54, -7.07, 17.42], [-8.11, -7.07, 17.42], [-6.83, -2.59, 17.53], [-9.56, -2.71, 17.81], [-9.56, -6.08, 18.11], [-9.56, -0.88, 18.15], [-9.56, -9.31, 18.26], [-6.83, -9.03, 18.34], [-6.83, -7.34, 18.41], [-10.84, -4.66, 18.72], [-8.27, -4.66, 18.72], [-6.83, -1.91, 18.93], [-9.56, -3.73, 19.15], [-5.54, -0.98, 19.36], [-8.11, -0.98, 19.36], [-9.56, -8.67, 19.68], [-9.56, -6.98, 19.74], [-6.83, -6.7, 19.83], [-6.83, -4.76, 19.93], [-6.83, -9.92, 19.97], [-6.83, -2.94, 20.27], [-9.56, -3.05, 20.55], [-10.84, -8.93, 20.67], [-8.27, -8.93, 20.67], [-10.92, -1.88, 21.04], [-10.92, -7.06, 21.04], [-8.19, -7.06, 21.04], [-8.19, -1.88, 21.04], [-5.54, -5.19, 21.41], [-8.11, -5.19, 21.41], [-6.83, -0.71, 21.53], [-9.56, -0.83, 21.8], [-9.56, -4.2, 22.12], [-9.56, -9.37, 22.16], [-9.55, -7.42, 22.23], [-6.82, -7.15, 22.34], [-6.82, -5.47, 22.42], [-10.83, -2.77, 22.73], [-8.29, -2.77, 22.74], [-6.82, -0.06, 22.96], [-9.58, -1.81, 23.13], [-5.52, -9.47, 23.36], [-8.11, -9.48, 23.36], [-9.55, -6.7, 23.59], [-9.54, -5.08, 23.77], [-6.81, -4.8, 23.85], [-6.82, -2.91, 23.89], [-6.82, -8.1, 23.96], [-6.83, -1.11, 24.28], [-9.61, -1.09, 24.55], [-10.84, -7.09, 24.58], [-8.26, -7.09, 24.59], [-5.53, -0.01, 25.13], [-10.9, -5.21, 25.13], [-8.17, -5.24, 25.15], [-8.12, -10.33, 25.11], [-5.46, -3.33, 25.54], [-8.1, -3.34, 25.51], [-6.81, -9.17, 25.52], [-9.55, -9.21, 26.04], [-9.49, -2.27, 25.96], [-9.56, -7.47, 25.8], [-9.54, -5.77, 26.27], [-6.8, -5.25, 26.34], [-6.78, -3.72, 26.33], [-10.83, -0.88, 26.95], [-8.38, -1.01, 26.68], [-4.09, -0.1, 27.05], [-12.29, -7.39, 7.05], [-11.07, -6.55, 7.38], [-13.5, -6.55, 7.38], [-4.1, -3.82, 7.79], [-4.1, -2.28, 7.74], [-1.37, -1.72, 7.8], [-1.36, -0.02, 8.33], [-12.29, -5.33, 8.13], [-12.29, -8.66, 8.05], [-15.02, -8.7, 8.59], [-5.43, -4.19, 8.56], [-2.76, -4.19, 8.56], [-5.39, -7.52, 8.97], [-5.47, -2.29, 8.94], [-2.72, -2.29, 8.94], [-13.72, -7.52, 8.97], [-10.99, -0.44, 9.52], [-2.66, -0.44, 9.51], [-12.29, -6.45, 9.6], [-4.09, -6.42, 9.82], [-15.02, -9.76, 10.13], [-4.1, -4.62, 10.21], [-4.1, -2.73, 10.23], [-1.37, -2.44, 10.32], [-1.37, -0.83, 10.51], [-5.39, -8.4, 10.73], [-13.73, -8.4, 10.73], [-12.29, -5.72, 10.97], [-4.1, -7.47, 11.14], [-11.02, -4.74, 11.36], [-2.64, -4.74, 11.36], [-4.1, -2.05, 11.67], [-4.1, -0.37, 11.75], [-1.37, -0.1, 11.86], [-12.29, -8.52, 11.93], [-12.29, -3.32, 11.97], [-12.29, -6.7, 12.29], [-4.1, -6.81, 12.56], [-5.38, -2.33, 12.68], [-2.81, -2.33, 12.68], [-5.46, -5.64, 13.05], [-5.46, -0.46, 13.05], [-2.73, -0.46, 13.05], [-13.65, -5.64, 13.05], [-11.0, -8.95, 13.42], [-13.57, -8.95, 13.42], [-12.29, -4.47, 13.54], [-4.1, -4.59, 13.81], [-15.02, -7.96, 14.12], [-4.1, -2.76, 14.16], [-4.1, -0.82, 14.26], [-1.37, -0.54, 14.35], [-12.29, -9.22, 14.41], [-5.38, -6.54, 14.73], [-13.73, -6.54, 14.73], [-12.29, -3.79, 14.94], [-4.1, -5.61, 15.15], [-11.0, -2.86, 15.37], [-2.65, -2.86, 15.37], [-4.1, -0.18, 15.68], [-15.02, -8.86, 15.74], [-12.29, -8.58, 15.83], [-12.29, -6.64, 15.94], [-1.37, -1.44, 15.98], [-12.29, -4.82, 16.28], [-4.1, -4.93, 16.55], [-5.38, -0.45, 16.67], [-2.81, -0.45, 16.67], [-5.46, -3.76, 17.04], [-5.46, -8.94, 17.04], [-13.65, -8.94, 17.04], [-2.73, -3.76, 17.04], [-11.0, -7.07, 17.42], [-13.57, -7.07, 17.42], [-12.29, -2.59, 17.53], [-4.1, -2.71, 17.81], [-4.1, -6.08, 18.11], [-4.1, -0.88, 18.15], [-15.02, -9.31, 18.26], [-12.29, -9.03, 18.34], [-12.29, -7.34, 18.41], [-5.38, -4.66, 18.72], [-2.81, -4.66, 18.72], [-1.37, -1.91, 18.93], [-4.1, -3.73, 19.15], [-11.0, -0.98, 19.36], [-2.65, -0.98, 19.36], [-15.02, -8.67, 19.68], [-4.1, -6.98, 19.74], [-12.29, -6.7, 19.83], [-12.29, -4.76, 19.93], [-12.29, -9.92, 19.97], [-12.29, -2.94, 20.27], [-4.1, -3.05, 20.55], [-5.38, -8.93, 20.67], [-13.73, -8.93, 20.67], [-5.46, -1.88, 21.04], [-5.46, -7.06, 21.04], [-13.65, -7.06, 21.04], [-2.73, -1.88, 21.04], [-11.0, -5.19, 21.41], [-13.57, -5.19, 21.41], [-1.37, -0.71, 21.53], [-4.1, -0.83, 21.8], [-4.09, -4.2, 22.12], [-15.01, -9.37, 22.15], [-4.09, -7.43, 22.23], [-12.28, -7.16, 22.34], [-12.28, -5.47, 22.41], [-5.36, -2.78, 22.74], [-2.82, -2.77, 22.72], [-1.36, -0.05, 22.95], [-4.09, -1.8, 23.12], [-11.0, -9.49, 23.36], [-13.58, -9.5, 23.37], [-4.09, -6.71, 23.59], [-4.09, -5.09, 23.76], [-12.26, -4.79, 23.82], [-12.31, -2.89, 23.91], [-12.28, -8.13, 23.97], [-1.34, -1.07, 24.31], [-4.08, -1.07, 24.5], [-5.37, -7.09, 24.6], [-13.72, -7.1, 24.57], [-5.5, -10.29, 25.09], [-5.43, -5.23, 25.15], [-13.63, -5.22, 25.11], [-8.13, -0.01, 25.12], [-10.92, -3.3, 25.53], [-2.67, -3.31, 25.4], [-12.29, -9.21, 25.51], [-15.02, -9.24, 26.03], [-4.06, -2.21, 25.95], [-4.07, -7.48, 25.8], [-4.06, -5.77, 26.27], [-12.27, -5.27, 26.26], [-12.27, -3.71, 26.35], [-5.27, -0.98, 26.71], [-2.84, -0.92, 26.73], [-9.42, -0.02, 27.22], [-9.25, -0.28, 48.98], [-4.5, -7.27, 48.79], [-14.72, -9.06, 47.93], [-12.41, -5.23, 47.51], [-13.05, -8.45, 46.9], [-3.45, -6.46, 46.92], [-7.14, -9.11, 46.99], [-2.03, -1.93, 47.18], [-5.27, -9.03, 46.23], [-2.34, -3.76, 46.42], [-4.96, -7.26, 45.24], [-4.38, -0.17, 45.42], [-4.23, -4.34, 46.02], [-1.94, -0.4, 45.25], [-10.25, -3.84, 45.02], [-10.46, -0.27, 45.02], [-9.95, -7.22, 45.13], [-12.19, -3.77, 44.47], [-9.49, -8.97, 44.21], [-1.94, -2.12, 43.52], [-7.73, -5.36, 43.42], [-7.64, -9.15, 43.44], [-10.15, -5.59, 43.33], [-12.72, -9.1, 43.17], [-12.6, -5.42, 43.39], [-7.6, -2.04, 43.17], [-10.84, -8.95, 42.45], [-8.11, -3.77, 42.25], [-10.33, -7.22, 41.53], [-9.85, -0.18, 41.49], [-9.98, -3.94, 41.51], [-7.42, -0.4, 41.38], [-4.89, -3.95, 41.26], [-5.0, -0.17, 41.28], [-4.53, -7.23, 41.24], [-6.75, -3.77, 40.52], [-14.94, -8.95, 40.32], [-7.26, -2.04, 39.59], [-13.2, -5.35, 39.57], [-13.08, -9.13, 39.57], [-4.71, -5.58, 39.46], [-7.25, -9.13, 39.33], [-7.13, -5.35, 39.34], [-2.14, -2.04, 39.3], [-5.38, -8.95, 38.59], [-2.65, -3.77, 38.38], [-4.87, -7.22, 37.67], [-4.39, -0.18, 37.63], [-4.52, -3.94, 37.65], [-1.96, -0.4, 37.52], [-10.35, -3.95, 37.4], [-10.46, -0.17, 37.41], [-9.99, -7.23, 37.38], [-12.21, -3.77, 36.66], [-9.48, -8.95, 36.46], [-1.8, -2.04, 35.73], [-7.74, -5.35, 35.7], [-7.62, -9.13, 35.71], [-10.17, -5.58, 35.59], [-12.71, -9.13, 35.46], [-12.59, -5.35, 35.48], [-7.6, -2.04, 35.44], [-10.84, -8.95, 34.73], [-8.08, -3.78, 34.49], [-10.36, -7.21, 33.81], [-9.88, -0.29, 33.43], [-9.96, -3.95, 33.77], [-7.43, -0.39, 33.64], [-4.85, -3.96, 33.65], [-5.01, -0.16, 33.52], [-4.68, -7.36, 33.32], [-6.67, -3.76, 32.77], [-14.95, -9.0, 32.35], [-7.11, -2.01, 31.87], [-13.03, -5.18, 32.37], [-12.97, -9.02, 31.92], [-4.43, -5.48, 31.8], [-6.72, -9.4, 29.63], [-6.86, -5.25, 31.44], [-1.59, -1.79, 31.33], [-4.84, -8.88, 30.19], [-2.09, -3.68, 31.0], [-4.32, -6.99, 29.74], [-3.98, -3.85, 30.16], [-11.39, -1.17, 28.71], [-9.94, -3.05, 29.33], [-14.61, -10.36, 29.32], [-11.58, -4.31, 29.38], [-1.85, -3.01, 28.16], [-11.4, -6.21, 29.22]], "largest_force_eV_per_A": 0.044}, "notes_on_the_results": {"warnings": ["BeAl₂O₄'s bare levels, and so the dipole, are those of its partly filled plane, and may be far from a real surface's. So may the line-up, where the crystals hardly bond.", "TiP₂S₆'s bare levels, and so the dipole, are those of its partly filled plane, and may be far from a real surface's. So may the line-up, where the crystals hardly bond.", "The joined cell has rearranged, moving an atom of S in TiP₂S₆ by 2.1 Å, and another search could end elsewhere.", "Alone, the slab of TiP₂S₆ has rearranged, moving an atom of Ti by 1.6 Å. Its bare levels are that slab's, and the work is measured against it."]}, "run_times": ["structure search with the learned potential PET-MAD and D3 (370 atoms): 1,690 s on 16 vCPUs (AMD EPYC).", "r²SCAN+rVV10 potentials and edges of a bulk crystal in our DFT code, 2 runs (18 to 28 atoms): 4 to 48 s each on 16 vCPUs (AMD EPYC, Intel Xeon).", "HSE06 band edges of a bulk crystal in our DFT code, 2 runs (18 to 28 atoms): 11 to 22 s each on 16 vCPUs (AMD EPYC).", "r²SCAN+rVV10 relaxation of a slab in our DFT code, 3 runs (90 to 370 atoms): 105 to 852 s each on 16 vCPUs (Intel Xeon).", "r²SCAN+rVV10 single point of a slab in our DFT code, 3 runs (90 to 370 atoms): 30 to 557 s each on 16 vCPUs (AMD EPYC, Intel Xeon)."]}